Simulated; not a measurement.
{"property": "segregation of a dopant, solute or vacancy to a planar fault", "host": "GaN", "host_structure": "wurtzite", "fault": "inversion domain boundary of the type IDB* on (1 0 -1 0)", "guest": "Be on a site of Ga, at a charge of −1", "series": ["Guests on sites of Ga at the inversion domain boundary of the type IDB* on (1 0 -1 0) in wurtzite GaN"], "definition": "A segregation energy is that of the cell with the guest at a site, less that with it at the reference, 7.4 Å from the fault's middle. A negative one means that the fault binds the guest. The two elements change places across the boundary, and one side is shifted by c/2, so that as built no like atoms bond. The cell has a uniform background of opposite charge, and no free carriers. The record is for this charge alone, which needn't be the stable one.", "method": "r²SCAN, with plane waves and PAW, in a fixed periodic cell of 288 sites, in which the faults lie 17 Å apart and the guest 9.6 Å from its images. The learned potential PET-MAD, which knows no charge, relaxed 24 starts, with the guest or its neighbours pushed off each site. r²SCAN relaxed every atom, from each ideal site, shaken and without symmetry. The plane waves faded out smoothly about a cutoff of 510 eV, with Gaussian smearing of 0.01 eV, and energies are taken to zero width. The k-mesh was 2×2×1, shifted off Γ. The DFT code's search for lower electronic states ran on each final structure, and included magnetic ones. HSE06 and PBEsol repeated the main sites as single points on r²SCAN's structures, at 480 and 480 eV. The structures were scaled by 1.000 for PBEsol, which brings the pure host to that functional's own volume. There is no spin–orbit coupling, and no vibration or temperature. Neighbours are listed out to 2.37 Å, or to 1.22 times the nearest one's distance if that is more.", "known_errors": "No segregation energy has been checked against a measurement. Wider or longer cells moved ten guests' energies by 0.003 eV (3%) on average, and at most by 0.019. A search with about three times the starts, and harder shakes, changed one of 32 cases drawn at random by over 0.01 eV: an interstitial H, by 0.08. None of those guests had a lone pair.", "segregation_energy_on_the_site_nearest_the_fault's_middle_eV": {"r2SCAN": -0.148, "HSE06": -0.153, "PBEsol": -0.131}, "agreement": "The methods agree on the sign. They span 0.022, or 15% of their mean size.", "sites": [{"height_ang": -0.98, "segregation_energy_eV": {"r2SCAN": -0.148, "HSE06": -0.153, "PBEsol": -0.131}, "r2SCAN": {"without_the_guest": {"neighbours_ang": "2 N at 1.928, 1 N at 1.948, 1 N at 1.982", "bader_charge_e": 1.67}, "neighbours_ang": "2 N at 1.810, 1 N at 1.828, 1 N at 1.842", "move_off_the_site_ang": 0.06, "bader_charge_e": 1.73, "gap_on_a_mesh_that_misses_the_band_edges_eV": 2.88}}, {"height_ang": -1.85, "segregation_energy_eV": {"r2SCAN": -0.011, "HSE06": -0.01, "PBEsol": -0.015}, "r2SCAN": {"without_the_guest": {"neighbours_ang": "2 N at 1.925, 1 N at 1.945, 1 N at 1.955", "bader_charge_e": 1.68}, "neighbours_ang": "2 N at 1.804, 1 N at 1.811, 1 N at 1.849", "move_off_the_site_ang": 0.01, "bader_charge_e": 1.74, "gap_on_a_mesh_that_misses_the_band_edges_eV": 2.88}}, {"height_ang": -3.71, "segregation_energy_eV": {"r2SCAN": -0.03}, "r2SCAN": {"without_the_guest": {"neighbours_ang": "2 N at 1.944, 2 N at 1.952", "bader_charge_e": 1.67}, "neighbours_ang": "3 N at 1.826, 1 N at 1.836", "move_off_the_site_ang": 0.0, "bader_charge_e": 1.74, "gap_on_a_mesh_that_misses_the_band_edges_eV": 2.93}}, {"height_ang": -4.61, "segregation_energy_eV": {"r2SCAN": 0.013}, "r2SCAN": {"without_the_guest": {"neighbours_ang": "3 N at 1.945, 1 N at 1.955", "bader_charge_e": 1.67}, "neighbours_ang": "3 N at 1.827, 1 N at 1.833", "move_off_the_site_ang": 0.0, "bader_charge_e": 1.74, "gap_on_a_mesh_that_misses_the_band_edges_eV": 2.93}}, {"height_ang": -6.46, "segregation_energy_eV": {"r2SCAN": -0.007}, "r2SCAN": {"without_the_guest": {"neighbours_ang": "3 N at 1.946, 1 N at 1.953", "bader_charge_e": 1.67}, "neighbours_ang": "4 N at 1.829", "move_off_the_site_ang": 0.0, "bader_charge_e": 1.74, "gap_on_a_mesh_that_misses_the_band_edges_eV": 2.94}}, {"height_ang": -7.37, "role": "the reference", "stands_at_eV": 0.0, "r2SCAN": {"without_the_guest": {"neighbours_ang": "3 N at 1.945, 1 N at 1.954", "bader_charge_e": 1.67}, "neighbours_ang": "4 N at 1.829", "move_off_the_site_ang": 0.0, "bader_charge_e": 1.74, "gap_on_a_mesh_that_misses_the_band_edges_eV": 2.94}}], "clean_fault_r2SCAN": {"energy_mJ_per_m2": 323, "expansion_along_the_normal_ang": 0.044, "volume_for_each_site_ang3": 11.41}, "perfect_crystal_r2SCAN": {"space_group": "P6_3mc (186)", "unstrained_cell_to_which_the_indices_refer": {"a_ang": 3.184, "b_ang": 3.184, "c_ang": 5.184, "alpha": 90.0, "beta": 90.0, "gamma": 120.0}, "bulk_modulus_at_fixed_shape_and_sites_GPa": 197, "unstrained_gap_eV": 2.37}, "structures_r2SCAN": {"about": "The atoms are those nearest the guest, in Å from it, with z along the fault's normal.", "cell_ang": [[9.551, 0.0, 0.0], [0.0, 10.369, 0.0], [0.0, 0.0, 33.174]], "at_a_height_of_-0.98_ang": ["Be 0.000 0.000 0.000", "N -1.489 0.629 -0.813", "N 1.489 0.629 -0.813", "N 0.000 -1.828 -0.027", "N 0.000 0.171 1.835", "Ga 0.000 -1.778 1.888", "Ga -1.566 0.031 -2.652", "Ga 1.565 0.031 -2.652", "Ga -1.567 -2.522 -0.852", "Ga 1.567 -2.522 -0.852", "Ga -1.562 2.560 -0.832", "Ga 1.562 2.560 -0.832", "Ga 3.136 0.057 -0.001", "Ga -3.136 0.057 -0.001", "Ga -1.558 0.751 2.771", "Ga 1.559 0.751 2.771", "N 0.000 3.286 0.017"], "at_the_reference": ["Be 0.000 0.000 0.000", "N 0.000 0.606 -1.723", "N 1.499 0.604 0.858", "N 0.000 -1.830 0.001", "N -1.499 0.604 0.858", "Ga 0.000 -2.542 -1.790", "Ga 1.559 0.009 -2.691", "Ga 1.557 -2.541 0.892", "Ga -1.559 0.009 -2.691", "Ga -1.557 -2.541 0.892", "Ga 1.567 0.011 2.693", "Ga 0.000 2.543 -1.800", "Ga -1.567 0.011 2.693", "Ga 1.566 2.542 0.896", "Ga -1.567 2.542 0.896", "Ga 3.138 0.012 0.008", "Ga -3.138 0.012 0.008", "N 0.000 3.259 0.002"]}, "run_times": ["r²SCAN relaxation of the perfect crystal, in the DFT code (4 atoms): 12 s on 8 vCPUs (AMD EPYC).", "a search of a boundary's structures on the learned potential PET-MAD (48 atoms): 48 s on 16 vCPUs (AMD EPYC).", "r²SCAN relaxation of a fault, with single points of it and of the perfect crystal, in the DFT code (48 atoms): 442 s on 16 vCPUs (AMD EPYC).", "a search of a guest's sites and forms on the learned potential PET-MAD (288 atoms): 107 s on 16 vCPUs (Intel Xeon).", "r²SCAN runs of the wide cell without a guest, in the DFT code, 2 runs (288 atoms): 22 to 311 s each on 16 vCPUs (AMD EPYC).", "r²SCAN relaxation and single point of a guest at one site, in the DFT code, 6 runs (288 atoms): 487 to 666 s each on 16 vCPUs (AMD EPYC, Intel Xeon).", "HSE06 single points on r²SCAN's structures, in the DFT code (288 atoms): 5,823 s on 32 vCPUs (AMD EPYC 9755).", "PBEsol search for the perfect crystal's volume, in the DFT code (4 atoms): 4 s on 8 vCPUs (AMD EPYC).", "PBEsol single points on r²SCAN's structures, in the DFT code, 3 runs (288 atoms): 257 to 718 s each on 16 vCPUs (AMD EPYC 9755, Intel Xeon 6975P-C)."]}